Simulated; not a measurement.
{"series": "Ru clusters on α-cristobalite SiO₂(101) with 4.9 single silanols per nm²", "what_changes": "the number of atoms", "about": "These values are gathered from the members' own records, and the series may have further members that aren't given here. A pair of members is compared in the methods that have both. The methods disagree on it if two put it in opposite orders, each by more than any stated margin, and it's otherwise too close to tell if one is within that margin. Signs are counted likewise. A percentage is null where the mean size is within the margin. Agreement between methods doesn't show that they're right.", "quantities": [{"quantity": "heaped less flat, for the whole cluster (positive if flat is lower), in eV", "methods_and_checks": ["Slab DFT in our DFT code, on the lowest flat and heaped clusters that a search with learned potentials and DFT found. Each semilocal method relaxed those, and any hybrid's or VASP's values are single points. A positive binding is a gain. One that breaks or much stretches a bond of the slab counts as reacted, and is used only where no other was found, or where most clusters react. A cluster is heaped if an atom sits on top of others, or stands over 1.2 Å above one and clearly further from the slab, so an upright one counts. Any other is called flat, and can be tilted, puckered or even three-dimensional. Either may be a saddle. This method missed our own marks against measurements. In r²SCAN+rVV10, dimers' binding on metals had a median error of 47% (0.09 eV; always guessing the measured median gives 34%), too strong in 6 of 14, with the right sign in 10 of 11 changes over 0.1 eV. Lone atoms' binding, nearly all on metals, had a median error of 26% (0.53 eV; always guessing the measured median gives 15%), too strong in 21 of 26, with the right sign in 48 of 62 changes over 0.1 eV. Whether the flat cluster of six is the lower gave the observed wetting in 50 of 59 pairs, and wrongly said 'wets' in 9 and 'does not wet' in 0, while guessing that metals alone are wetted gets 50. No nitride, silica or passivated face was among these. The search can miss a form's lowest cluster, and the slab, its mesh or a sheet's cell can be too small. A search of twice the effort from another seed, on 25 random pairs whose surface mostly stays intact, ended over 0.1 eV lower for 8 of 129 structures and as much higher for 1 (by at most 1.2 eV, or 11% of that one's binding against free atoms). It found 6 forms that the first hadn't, and missed 3. With a denser mesh (and a metal one layer thicker) or a wider sheet, the binding per atom of 12 clusters of four against free atoms moved by at most 0.09 eV (2%). Heaped less flat moved by at most 0.11 eV (10% of its mean size), but for one case whose new search missed the lowest heap, by 2.0 eV."], "members": [{"member": "2 atoms", "note": "Its flat form's atoms differ in height by 1.2 Å, so that form isn't a level layer. A reacted structure lies 0.9 eV lower in r²SCAN+rVV10. Its own record lists doubts.", "r²SCAN+rVV10": -0.04, "rev-vdW-DF2": -0.02, "HSE06+D3(BJ)": -0.03}, {"member": "3 atoms", "note": "Its flat form's atoms differ in height by 1.3 Å, so that form isn't a level layer. A reacted structure lies 1.1 eV lower in r²SCAN+rVV10. Its own record lists doubts.", "r²SCAN+rVV10": -0.27, "PBEsol": 0.1}, {"member": "4 atoms", "note": "Its flat form's atoms differ in height by 1.1 Å, so that form isn't a level layer. A reacted structure lies 0.9 eV lower in r²SCAN+rVV10. Its own record lists doubts.", "r²SCAN+rVV10": -0.31, "PBEsol": -0.05, "rev-vdW-DF2": -0.44, "HSE06+D3(BJ)": -0.36}, {"member": "5 atoms", "note": "A reacted structure lies 1.3 eV lower in r²SCAN+rVV10. Its own record lists doubts.", "r²SCAN+rVV10": -2.12, "PBEsol": -2.62}, {"member": "6 atoms", "note": "Its flat form's atoms differ in height by 1.1 Å, so that form isn't a level layer. A reacted structure lies 1.1 eV lower in r²SCAN+rVV10. Its own record lists doubts.", "r²SCAN+rVV10": -3.88, "rev-vdW-DF2": -3.82, "HSE06+D3(BJ)": -3.29}], "agreement": {"margin": 0.05, "all methods": {"on_each_member's_sign": {"agree": 2, "disagree": 1, "too_close_to_tell": 2}, "on_each_pair's_order": {"agree": 5, "disagree": 0, "too_close_to_tell": 1}}, "rev-vdW-DF2 against r²SCAN+rVV10": {"on_each_member's_sign": {"agree": 2, "disagree": 0, "too_close_to_tell": 1}, "on_each_pair's_order": {"agree": 3, "disagree": 0}, "mean_difference": -0.0167, "mean_absolute_difference_as_percent_of_the_mean_size": 5.0, "mean_absolute_difference_in_changes_between_members_as_percent_of_their_mean_size": 4.9}, "HSE06+D3(BJ) against r²SCAN+rVV10": {"on_each_member's_sign": {"agree": 2, "disagree": 0, "too_close_to_tell": 1}, "on_each_pair's_order": {"agree": 3, "disagree": 0}, "mean_difference": 0.183, "mean_absolute_difference_as_percent_of_the_mean_size": 15.4, "mean_absolute_difference_in_changes_between_members_as_percent_of_their_mean_size": 16.7}, "PBEsol against r²SCAN+rVV10": {"on_each_member's_sign": {"agree": 1, "disagree": 1, "too_close_to_tell": 1}, "on_each_pair's_order": {"agree": 2, "disagree": 0, "too_close_to_tell": 1}, "mean_difference": 0.0433, "mean_absolute_difference_as_percent_of_the_mean_size": 41.9, "mean_absolute_difference_in_changes_between_members_as_percent_of_their_mean_size": 47.0}}}, {"quantity": "binding of the last atom, against a lone adatom, in eV", "methods_and_checks": ["Slab DFT in our DFT code, on the lowest flat and heaped clusters that a search with learned potentials and DFT found. Each semilocal method relaxed those, and any hybrid's or VASP's values are single points. A positive binding is a gain. One that breaks or much stretches a bond of the slab counts as reacted, and is used only where no other was found, or where most clusters react. A cluster is heaped if an atom sits on top of others, or stands over 1.2 Å above one and clearly further from the slab, so an upright one counts. Any other is called flat, and can be tilted, puckered or even three-dimensional. Either may be a saddle. This method missed our own marks against measurements. In r²SCAN+rVV10, dimers' binding on metals had a median error of 47% (0.09 eV; always guessing the measured median gives 34%), too strong in 6 of 14, with the right sign in 10 of 11 changes over 0.1 eV. Lone atoms' binding, nearly all on metals, had a median error of 26% (0.53 eV; always guessing the measured median gives 15%), too strong in 21 of 26, with the right sign in 48 of 62 changes over 0.1 eV. Whether the flat cluster of six is the lower gave the observed wetting in 50 of 59 pairs, and wrongly said 'wets' in 9 and 'does not wet' in 0, while guessing that metals alone are wetted gets 50. No nitride, silica or passivated face was among these. The search can miss a form's lowest cluster, and the slab, its mesh or a sheet's cell can be too small. A search of twice the effort from another seed, on 25 random pairs whose surface mostly stays intact, ended over 0.1 eV lower for 8 of 129 structures and as much higher for 1 (by at most 1.2 eV, or 11% of that one's binding against free atoms). It found 6 forms that the first hadn't, and missed 3. With a denser mesh (and a metal one layer thicker) or a wider sheet, the binding per atom of 12 clusters of four against free atoms moved by at most 0.09 eV (2%). Heaped less flat moved by at most 0.11 eV (10% of its mean size), but for one case whose new search missed the lowest heap, by 2.0 eV."], "members": [{"member": "2 atoms", "note": "Its flat form's atoms differ in height by 1.2 Å, so that form isn't a level layer. A reacted structure lies 0.9 eV lower in r²SCAN+rVV10. Its own record lists doubts.", "r²SCAN+rVV10": 2.55, "PBEsol": 2.99, "rev-vdW-DF2": 3.16, "HSE06+D3(BJ)": 2.24}, {"member": "3 atoms", "note": "Its flat form's atoms differ in height by 1.3 Å, so that form isn't a level layer. A reacted structure lies 1.1 eV lower in r²SCAN+rVV10. Its own record lists doubts.", "r²SCAN+rVV10": 3.36, "PBEsol": 3.65, "rev-vdW-DF2": 3.52}, {"member": "4 atoms", "note": "Its flat form's atoms differ in height by 1.1 Å, so that form isn't a level layer. A reacted structure lies 0.9 eV lower in r²SCAN+rVV10. Its own record lists doubts.", "r²SCAN+rVV10": 3.38, "PBEsol": 4.48, "rev-vdW-DF2": 4.43}, {"member": "5 atoms", "note": "A reacted structure lies 1.3 eV lower in r²SCAN+rVV10. Its own record lists doubts.", "r²SCAN+rVV10": 3.59, "PBEsol": 4.4, "rev-vdW-DF2": 4.12}, {"member": "6 atoms", "note": "Its flat form's atoms differ in height by 1.1 Å, so that form isn't a level layer. A reacted structure lies 1.1 eV lower in r²SCAN+rVV10. Its own record lists doubts.", "r²SCAN+rVV10": 4.24, "rev-vdW-DF2": 4.68}], "agreement": {"margin": 0.05, "all methods": {"on_each_member's_sign": {"agree": 5, "disagree": 0}, "on_each_pair's_order": {"agree": 8, "disagree": 1, "too_close_to_tell": 1}}, "rev-vdW-DF2 against r²SCAN+rVV10": {"on_each_member's_sign": {"agree": 5, "disagree": 0}, "on_each_pair's_order": {"agree": 8, "disagree": 1, "too_close_to_tell": 1}, "mean_difference": 0.558, "mean_absolute_difference_as_percent_of_the_mean_size": 16.3, "mean_absolute_difference_in_changes_between_members_as_percent_of_their_mean_size": 54.0}, "PBEsol against r²SCAN+rVV10": {"on_each_member's_sign": {"agree": 4, "disagree": 0}, "on_each_pair's_order": {"agree": 4, "disagree": 1, "too_close_to_tell": 1}, "mean_difference": 0.66, "mean_absolute_difference_as_percent_of_the_mean_size": 20.5, "mean_absolute_difference_in_changes_between_members_as_percent_of_their_mean_size": 89.2}}}, {"quantity": "energy per atom over the bulk metal, in eV", "methods_and_checks": ["Slab DFT in our DFT code, on the lowest flat and heaped clusters that a search with learned potentials and DFT found. Each semilocal method relaxed those, and any hybrid's or VASP's values are single points. A positive binding is a gain. One that breaks or much stretches a bond of the slab counts as reacted, and is used only where no other was found, or where most clusters react. A cluster is heaped if an atom sits on top of others, or stands over 1.2 Å above one and clearly further from the slab, so an upright one counts. Any other is called flat, and can be tilted, puckered or even three-dimensional. Either may be a saddle. This method missed our own marks against measurements. In r²SCAN+rVV10, dimers' binding on metals had a median error of 47% (0.09 eV; always guessing the measured median gives 34%), too strong in 6 of 14, with the right sign in 10 of 11 changes over 0.1 eV. Lone atoms' binding, nearly all on metals, had a median error of 26% (0.53 eV; always guessing the measured median gives 15%), too strong in 21 of 26, with the right sign in 48 of 62 changes over 0.1 eV. Whether the flat cluster of six is the lower gave the observed wetting in 50 of 59 pairs, and wrongly said 'wets' in 9 and 'does not wet' in 0, while guessing that metals alone are wetted gets 50. No nitride, silica or passivated face was among these. The search can miss a form's lowest cluster, and the slab, its mesh or a sheet's cell can be too small. A search of twice the effort from another seed, on 25 random pairs whose surface mostly stays intact, ended over 0.1 eV lower for 8 of 129 structures and as much higher for 1 (by at most 1.2 eV, or 11% of that one's binding against free atoms). It found 6 forms that the first hadn't, and missed 3. With a denser mesh (and a metal one layer thicker) or a wider sheet, the binding per atom of 12 clusters of four against free atoms moved by at most 0.09 eV (2%). Heaped less flat moved by at most 0.11 eV (10% of its mean size), but for one case whose new search missed the lowest heap, by 2.0 eV."], "members": [{"member": "2 atoms", "note": "Its flat form's atoms differ in height by 1.2 Å, so that form isn't a level layer. A reacted structure lies 0.9 eV lower in r²SCAN+rVV10. Its own record lists doubts.", "r²SCAN+rVV10": 4.63, "PBEsol": 5.02, "rev-vdW-DF2": 4.71}, {"member": "3 atoms", "note": "Its flat form's atoms differ in height by 1.3 Å, so that form isn't a level layer. A reacted structure lies 1.1 eV lower in r²SCAN+rVV10. Its own record lists doubts.", "r²SCAN+rVV10": 3.94, "PBEsol": 4.31, "rev-vdW-DF2": 4.06}, {"member": "4 atoms", "note": "Its flat form's atoms differ in height by 1.1 Å, so that form isn't a level layer. A reacted structure lies 0.9 eV lower in r²SCAN+rVV10. Its own record lists doubts.", "r²SCAN+rVV10": 3.59, "PBEsol": 3.74, "rev-vdW-DF2": 3.51}, {"member": "5 atoms", "note": "A reacted structure lies 1.3 eV lower in r²SCAN+rVV10. Its own record lists doubts.", "r²SCAN+rVV10": 3.33, "PBEsol": 3.41, "rev-vdW-DF2": 3.24}, {"member": "6 atoms", "note": "Its flat form's atoms differ in height by 1.1 Å, so that form isn't a level layer. A reacted structure lies 1.1 eV lower in r²SCAN+rVV10. Its own record lists doubts.", "r²SCAN+rVV10": 3.06, "rev-vdW-DF2": 2.97}], "agreement": {"margin": 0.04, "all methods": {"on_each_member's_sign": {"agree": 5, "disagree": 0}, "on_each_pair's_order": {"agree": 10, "disagree": 0}}, "rev-vdW-DF2 against r²SCAN+rVV10": {"on_each_member's_sign": {"agree": 5, "disagree": 0}, "on_each_pair's_order": {"agree": 10, "disagree": 0}, "mean_difference": -0.012, "mean_absolute_difference_as_percent_of_the_mean_size": 2.5, "mean_absolute_difference_in_changes_between_members_as_percent_of_their_mean_size": 15.7}, "PBEsol against r²SCAN+rVV10": {"on_each_member's_sign": {"agree": 4, "disagree": 0}, "on_each_pair's_order": {"agree": 6, "disagree": 0}, "mean_difference": 0.247, "mean_absolute_difference_as_percent_of_the_mean_size": 6.4, "mean_absolute_difference_in_changes_between_members_as_percent_of_their_mean_size": 27.1}}}]}